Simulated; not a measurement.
{"property": "how strain changes a point defect's energies", "host": "silicon", "formula": "Si", "defect": "Ni on a site of Si", "symbol": "Ni_Si", "method": "Plane-wave PAW DFT, in a supercell of 256 sites with one k-point away from Γ, Gaussian smearing of 0.01 eV and no symmetry, at 0 K and without vibrations, dispersion or spin–orbit coupling. Each charge starts from its own lowest site, structure and spin, which a search of many sites, rebonded shapes and random moves had found in r²SCAN and HSE06, without strain. Other low shapes or spins were tried again here, and any that came lower was taken. HSE06 relaxed the atoms to 0.005 eV/Å without strain, and to 0.01 at each strain of the series. DD-r²SCAN and r²SCAN each moved the atoms again, without strain. Each method has its own lattice and elastic constants, and its cutoff's middle is 390 eV in HSE06, 570 eV in DD-r²SCAN and 570 eV in r²SCAN. DD-r²SCAN is a dielectric-dependent global hybrid on r²SCAN, whose 8.5% of exact exchange is the inverse of r²SCAN's optical permittivity. G₀W₀ gives only the slope of the host's gap, on r²SCAN's orbitals and lattice and among 6×6×6 k-points, and warned that its gap or screening isn't converged. Each relaxed cell was searched for lower electronic states, with an open shell's net spin held. A strained one starts from the unstrained structure and magnetic order, so another form may come lower under strain. Dipoles come from the stress less the perfect supercell's, averaged over the defect's own symmetry. Charged formation energies have Kumagai and Oba's correction, with r²SCAN's static permittivity and its slope in the strain. Their dipoles take the band edge's own slope, in place of the program's estimated offset.", "known_error": "Against measurements, and as a share of their mean size, HSE06 missed the volumes of 12 dopants in Si, Ge, GaAs and diamond by 20% on average, the pressure shifts of 16 levels in Si, Ge, GaAs and InP by 19%, and the traceless dipoles of 6 defects in Si and diamond by 26%, with every clear sign right. Most of those levels' shifts are largely the band's own. No other host was checked, and so no oxide or nitride.", "definitions": "Strain and stress are positive in tension. The conventional cell's a lies along x and its b in the plane of x and y, and tensors are listed as xx, yy, zz, yz, xz and xy. The elastic dipole is minus the formation energy's slope in the strain, with the atoms' chemical potentials fixed. The relaxation volume is that energy's slope in the pressure, where 1 Å³ is 6.24 meV/GPa. It's the crystal's change of volume at a fixed number of sites. An atom's listed neighbours are only its nearest, and may leave out bonds that are over about a tenth longer. A charged defect's values depend on where its electrons go, and have the Fermi level tied to the valence band's top unless they name the conduction band. Where a strain splits either edge, dipoles and slopes take its mean, while the series takes the highest valence state and the lowest conduction one. Under biaxial strain the crystal is a film on the named plane with a free face, and under uniaxial stress a bar along the named direction with free sides, both by linear elasticity. Slopes are for the printed orientation under each equivalent plane or direction. The series takes at each sign the one that lowers the energy most, as if the defect could turn. Each charge is oriented and turned by itself, so the difference of two charges' printed slopes needn't be a level's.", "notes": ["At the charge 0: Another spin lay close in the search, so the spin is uncertain.", "At the charge -1: The search's lowest state in HSE06 had three unpaired electrons. A distorted one with a single unpaired electron was chosen by hand instead, as the likelier real state, so it needn't be HSE06's lowest.", "At the charge -2: Another spin lay close in the search, so the spin is uncertain.", "At a biaxial strain of -1% in HSE06, the charge +1 may have changed its form, as its energy is 28 meV lower than the stresses account for."], "host_crystal": {"space_group": "Fd-3m", "a_b_c_Å": {"HSE06": [5.439, 5.439, 5.439], "DD-r²SCAN": [5.438, 5.438, 5.438], "r²SCAN": [5.444, 5.444, 5.444]}, "volume_per_atom_Å3": {"HSE06": 20.11, "DD-r²SCAN": 20.1, "r²SCAN": 20.17}, "bulk_modulus_GPa": {"HSE06": 98, "DD-r²SCAN": 99, "r²SCAN": 97}, "elastic_constants_in_HSE06_GPa": {"C11": 169, "C12": 63, "C44": 81}, "band_gap_eV": {"HSE06": 1.14, "DD-r²SCAN": 1.13, "r²SCAN": 0.77}, "gap_under_pressure_meV_per_GPa": {"HSE06": -17.8, "DD-r²SCAN": -17.0, "r²SCAN": -17.7, "G₀W₀": -15.4}, "dipole_to_add_per_unit_charge_for_the_conduction_band_in_HSE06_eV": [-1.7, -1.7, -1.7, 0.0, 0.0, 0.0]}, "states": [{"charge": 1, "net_spin_μB": 1, "structure_in_HSE06": {"point_group_within_0.04_Å": "mm2", "in_words": "One Ni has 4 Si at 2.27 to 2.29 Å, and lies on a site of Si, which in the perfect crystal has 4 neighbours at a mean 2.35 Å. The largest moments, in μB, are 0.24 on Ni, 0.14 on Si and 0.14 on Si.", "nearest_atoms_Å": ["Ni 0.00 0.00 0.00", "Si 1.39 1.39 1.13", "Si -1.39 -1.39 1.13", "Si 1.27 -1.27 -1.42", "Si -1.27 1.27 -1.42"]}, "Bader_charges_and_volumes_in_HSE06": "Ni -0.63 e and 19.0 Å³", "elastic_dipole_eV": {"HSE06": [-2.9, -2.9, -6.4, 0.0, 0.0, 4.4], "DD-r²SCAN": [-3.0, -3.0, -6.4, 0.0, 0.0, 4.3], "r²SCAN": [-2.9, -2.9, -6.2, 0.0, 0.0, 4.1]}, "relaxation_volume_Å3": {"HSE06": -6.6, "DD-r²SCAN": -6.7, "r²SCAN": -6.6}, "relaxation_volume_with_the_Fermi_level_at_the_conduction_band_Å3": {"HSE06": -9.5, "DD-r²SCAN": -9.4, "r²SCAN": -9.4}, "slopes_of_the_formation_energy": {"meV_per_%_of_biaxial_strain": {"(0 0 1)": {"HSE06": 10, "DD-r²SCAN": 12, "r²SCAN": 12}, "(0 1 0), (1 0 0)": {"HSE06": 71, "DD-r²SCAN": 72, "r²SCAN": 70}}, "meV_per_%_of_strain_under_uniaxial_stress": {"[1 1 0]": {"HSE06": -42, "DD-r²SCAN": -40, "r²SCAN": -38}, "[1 -1 0]": {"HSE06": 52, "DD-r²SCAN": 51, "r²SCAN": 49}, "[1 0 -1], [0 1 1], [1 0 1], [0 1 -1]": {"HSE06": 33, "DD-r²SCAN": 34, "r²SCAN": 33}}}}, {"charge": 0, "net_spin_μB": 0, "structure_in_HSE06": {"point_group_within_0.04_Å": "2", "in_words": "One Ni has 4 Si at 2.24 to 2.26 Å, and lies on a site of Si, which in the perfect crystal has 4 neighbours at a mean 2.35 Å.", "nearest_atoms_Å": ["Ni 0.00 0.00 0.00", "Si -1.07 1.50 -1.27", "Si -1.07 -1.50 1.27", "Si 1.35 1.39 1.17", "Si 1.35 -1.39 -1.17"]}, "Bader_charges_and_volumes_in_HSE06": "Ni -0.66 e and 18.6 Å³", "elastic_dipole_eV": {"HSE06": [-10.0, 4.1, -9.5, -3.5, 0.0, 0.0], "DD-r²SCAN": [-9.9, 3.3, -9.0, -4.4, 0.0, 0.0], "r²SCAN": [-9.4, 3.4, -8.7, -3.8, 0.0, 0.0]}, "relaxation_volume_Å3": {"HSE06": -8.4, "DD-r²SCAN": -8.4, "r²SCAN": -8.1}, "slopes_of_the_formation_energy": {"meV_per_%_of_biaxial_strain": {"(0 0 1)": {"HSE06": -11, "DD-r²SCAN": 0, "r²SCAN": -4}, "(0 1 0)": {"HSE06": 226, "DD-r²SCAN": 213, "r²SCAN": 205}, "(1 0 0)": {"HSE06": -20, "DD-r²SCAN": -16, "r²SCAN": -16}}, "meV_per_%_of_strain_under_uniaxial_stress": {"[1 1 0], [1 -1 0]": {"HSE06": -5, "DD-r²SCAN": 0, "r²SCAN": -2}, "[1 0 -1], [1 0 1]": {"HSE06": 105, "DD-r²SCAN": 100, "r²SCAN": 96}, "[0 1 1]": {"HSE06": 28, "DD-r²SCAN": 39, "r²SCAN": 33}, "[0 1 -1]": {"HSE06": -47, "DD-r²SCAN": -54, "r²SCAN": -47}}}}, {"charge": -1, "net_spin_μB": 1, "structure_in_HSE06": {"point_group_within_0.04_Å": "mm2", "in_words": "One Ni has 4 Si at 2.23 to 2.27 Å, and lies 0.21 Å from a site of Si, which in the perfect crystal has 4 neighbours at a mean 2.35 Å. The largest moments, in μB, are 0.58 on Ni.", "nearest_atoms_Å": ["Ni 0.00 0.00 0.00", "Si 0.96 1.42 1.42", "Si 0.96 -1.42 -1.42", "Si -1.38 1.28 -1.28", "Si -1.38 -1.28 1.28"]}, "Bader_charges_and_volumes_in_HSE06": "Ni -0.51 e and 17.8 Å³", "elastic_dipole_eV": {"HSE06": [-11.5, -1.0, -1.0, 3.9, 0.0, 0.0], "DD-r²SCAN": [-11.6, -1.4, -1.4, 4.0, 0.0, 0.0], "r²SCAN": [-11.3, -1.5, -1.5, 3.9, 0.0, 0.0]}, "relaxation_volume_Å3": {"HSE06": -7.4, "DD-r²SCAN": -7.8, "r²SCAN": -7.9}, "relaxation_volume_with_the_Fermi_level_at_the_conduction_band_Å3": {"HSE06": -4.5, "DD-r²SCAN": -5.0, "r²SCAN": -5.1}, "slopes_of_the_formation_energy": {"meV_per_%_of_biaxial_strain": {"(0 0 1), (0 1 0)": {"HSE06": 118, "DD-r²SCAN": 120, "r²SCAN": 117}, "(1 0 0)": {"HSE06": -66, "DD-r²SCAN": -58, "r²SCAN": -53}}, "meV_per_%_of_strain_under_uniaxial_stress": {"[1 1 0], [1 -1 0], [1 0 -1], [1 0 1]": {"HSE06": 55, "DD-r²SCAN": 56, "r²SCAN": 55}, "[0 1 1]": {"HSE06": -72, "DD-r²SCAN": -69, "r²SCAN": -67}, "[0 1 -1]": {"HSE06": 11, "DD-r²SCAN": 15, "r²SCAN": 17}}}}, {"charge": -2, "net_spin_μB": 2, "structure_in_HSE06": {"point_group_within_0.04_Å": "mm2", "in_words": "One Ni has 4 Si at 2.24 to 2.26 Å, and lies 0.18 Å from a site of Si, which in the perfect crystal has 4 neighbours at a mean 2.35 Å. The largest moments, in μB, are 1.04 on Ni, 0.10 on Si and 0.10 on Si.", "nearest_atoms_Å": ["Ni 0.00 0.00 0.00", "Si -1.08 1.39 -1.39", "Si -1.08 -1.39 1.39", "Si 1.43 1.24 1.24", "Si 1.43 -1.24 -1.24"]}, "Bader_charges_and_volumes_in_HSE06": "Ni -0.35 e and 17.3 Å³", "elastic_dipole_eV": {"HSE06": [-5.3, -1.9, -1.9, -3.9, 0.0, 0.0], "DD-r²SCAN": [-6.1, -2.8, -2.8, -4.0, 0.0, 0.0], "r²SCAN": [-6.4, -3.1, -3.1, -4.0, 0.0, 0.0]}, "relaxation_volume_Å3": {"HSE06": -5.0, "DD-r²SCAN": -6.2, "r²SCAN": -7.0}, "relaxation_volume_with_the_Fermi_level_at_the_conduction_band_Å3": {"HSE06": 0.7, "DD-r²SCAN": -0.8, "r²SCAN": -1.3}, "slopes_of_the_formation_energy": {"meV_per_%_of_biaxial_strain": {"(0 0 1), (0 1 0)": {"HSE06": 58, "DD-r²SCAN": 68, "r²SCAN": 72}, "(1 0 0)": {"HSE06": 0, "DD-r²SCAN": 11, "r²SCAN": 16}}, "meV_per_%_of_strain_under_uniaxial_stress": {"[1 1 0], [1 -1 0], [1 0 -1], [1 0 1]": {"HSE06": 27, "DD-r²SCAN": 32, "r²SCAN": 34}, "[0 1 1]": {"HSE06": 42, "DD-r²SCAN": 48, "r²SCAN": 50}, "[0 1 -1]": {"HSE06": -42, "DD-r²SCAN": -38, "r²SCAN": -35}}}}], "levels": [{"transition": "(+1/0)", "above_the_valence_band_eV": {"HSE06": 0.12, "DD-r²SCAN": 0.17, "r²SCAN": 0.07}, "growth_of_its_distance_from_the_valence_band_meV_per_GPa": {"HSE06": -11, "DD-r²SCAN": -11, "r²SCAN": -9}, "growth_of_its_distance_from_the_conduction_band_meV_per_GPa": {"HSE06": -7, "DD-r²SCAN": -6, "r²SCAN": -8}}, {"transition": "(0/-1)", "above_the_valence_band_eV": {"HSE06": 0.63, "DD-r²SCAN": 0.62, "r²SCAN": 0.49}, "growth_of_its_distance_from_the_valence_band_meV_per_GPa": {"HSE06": 7, "DD-r²SCAN": 4, "r²SCAN": 1}, "growth_of_its_distance_from_the_conduction_band_meV_per_GPa": {"HSE06": -24, "DD-r²SCAN": -21, "r²SCAN": -19}}, {"transition": "(-1/-2)", "notes": ["In r²SCAN it lies outside the gap."], "above_the_valence_band_eV": {"HSE06": 1.03, "DD-r²SCAN": 1.02, "r²SCAN": 0.88}, "growth_of_its_distance_from_the_valence_band_meV_per_GPa": {"HSE06": 15, "DD-r²SCAN": 10, "r²SCAN": 6}, "growth_of_its_distance_from_the_conduction_band_meV_per_GPa": {"HSE06": -33, "DD-r²SCAN": -26, "r²SCAN": -24}}], "agreement_of_the_methods": "Each of the defect's volumes and slopes has 3 methods. Of the 34 that aren't close to zero, they differ on the sign of 2 (the volume of the charge -2 at the conduction band and the biaxial slope for the charge -2 on (1 0 0)), and their range is a median 16% of the largest size. They differ on the order of the charges' volumes.", "series_in_HSE06": {"hydrostatic_pressure": {"volume_change_%": [-1.5, 0.0, 1.5], "pressure_GPa": [1.52, 0.0, -1.42], "band_gap_eV": [1.109, 1.136, 1.162], "charge_+1": {"change_in_formation_energy_meV": [-64, 0, 58], "the_same_at_the_conduction_band_meV": [-91, 0, 84], "mean_distance_from_Ni_to_its_4_nearest_Si_Å": [2.265, 2.281, 2.296]}, "charge_0": {"change_in_formation_energy_meV": [-81, 0, 73], "mean_distance_from_Ni_to_its_4_nearest_Si_Å": [2.237, 2.25, 2.264]}, "charge_-1": {"change_in_formation_energy_meV": [-72, 0, 63], "mean_distance_from_Ni_to_its_4_nearest_Si_Å": [2.233, 2.248, 2.264]}, "charge_-2": {"change_in_formation_energy_meV": [-50, 0, 41], "mean_distance_from_Ni_to_its_4_nearest_Si_Å": [2.236, 2.252, 2.269]}, "(+1/0)_above_the_valence_band_eV": [0.102, 0.12, 0.135], "(0/-1)_above_the_valence_band_eV": [0.639, 0.629, 0.62], "(-1/-2)_above_the_valence_band_eV": [1.052, 1.03, 1.007]}, "biaxial_strain_on_(0 0 1)_unless_another_is_named": {"strain_%": [-2.0, -1.0, 0.0, 1.0, 2.0], "stress_GPa": [-3.92, -1.9, 0.0, 1.8, 3.49], "volume_change_per_unit_strain": 1.26, "band_gap_eV": [0.89, 1.015, 1.136, 0.965, 0.799], "rise_of_the_valence_top_beyond_its_mean_slope_meV": [97, 46, 0, 86, 169], "what_spin–orbit_coupling_would_add_to_that_rise_meV": [0, 0, 0, -14, -16], "charge_+1": {"plane": ["(0 1 0)", "(0 1 0)", null, "(0 0 1)", "(0 0 1)"], "change_in_formation_energy_meV": [-224, -99, 0, 88, 160], "the_same_at_the_conduction_band_meV": [-470, -220, 0, -83, -177], "mean_distance_from_Ni_to_its_4_nearest_Si_Å": [2.254, 2.268, 2.281, 2.293, 2.306]}, "charge_0": {"plane": ["(0 1 0)", "(0 1 0)", null, "(1 0 0)", "(1 0 0)"], "change_in_formation_energy_meV": [-523, -246, 0, -25, -58], "mean_distance_from_Ni_to_its_4_nearest_Si_Å": [2.226, 2.238, 2.25, 2.262, 2.272]}, "charge_-1": {"plane": ["(0 0 1)", "(0 0 1)", null, "(1 0 0)", "(1 0 0)"], "change_in_formation_energy_meV": [-420, -185, 0, -153, -307], "mean_distance_from_Ni_to_its_4_nearest_Si_Å": [2.216, 2.234, 2.248, 2.262, 2.277]}, "charge_-2": {"plane": ["(0 0 1)", "(0 0 1)", null, "(1 0 0)", "(1 0 0)"], "change_in_formation_energy_meV": [-365, -163, 0, -177, -359], "mean_distance_from_Ni_to_its_4_nearest_Si_Å": [2.22, 2.237, 2.252, 2.266, 2.28]}, "(+1/0)_above_the_valence_band_eV": [-0.178, -0.027, 0.12, 0.007, -0.097], "notes": ["At -2%, -1% and +2%, (+1/0) lies in the valence band, so the charge +1 isn't stable in the gap there, though the supercell holds it.", "At -2%, -1%, +1% and +2%, (-1/-2) lies in the conduction band, so the charge -2 isn't stable in the gap there, though the supercell holds it."], "(0/-1)_above_the_valence_band_eV": [0.732, 0.69, 0.629, 0.501, 0.38], "(-1/-2)_above_the_valence_band_eV": [1.085, 1.052, 1.03, 1.006, 0.978]}, "uniaxial_stress_along_[1 1 0]_unless_another_is_named": {"strain_%": [-1.0, 0.0, 1.0], "stress_GPa": [-1.76, 0.0, 1.7], "volume_change_per_unit_strain": 0.59, "band_gap_eV": [1.027, 1.136, 1.048], "rise_of_the_valence_top_beyond_its_mean_slope_meV": [74, 0, 40], "what_spin–orbit_coupling_would_add_to_that_rise_meV": [-13, 0, -5], "charge_+1": {"direction": ["[1 -1 0]", null, "[1 1 0]"], "change_in_formation_energy_meV": [16, 0, -4], "the_same_at_the_conduction_band_meV": [-93, 0, -92], "mean_distance_from_Ni_to_its_4_nearest_Si_Å": [2.274, 2.281, 2.286]}, "charge_0": {"direction": ["[1 0 -1]", null, "[0 1 -1]"], "change_in_formation_energy_meV": [-114, 0, -63], "mean_distance_from_Ni_to_its_4_nearest_Si_Å": [2.245, 2.25, 2.255]}, "charge_-1": {"direction": ["[1 1 0]", null, "[0 1 1]"], "change_in_formation_energy_meV": [-155, 0, -110], "mean_distance_from_Ni_to_its_4_nearest_Si_Å": [2.241, 2.248, 2.254]}, "charge_-2": {"direction": ["[0 1 1]", null, "[0 1 -1]"], "change_in_formation_energy_meV": [-193, 0, -122], "mean_distance_from_Ni_to_its_4_nearest_Si_Å": [2.245, 2.252, 2.257]}, "(+1/0)_above_the_valence_band_eV": [-0.011, 0.12, 0.061], "notes": ["At -1%, (+1/0) lies in the valence band, so the charge +1 isn't stable in the gap there, though the supercell holds it."], "(0/-1)_above_the_valence_band_eV": [0.589, 0.629, 0.582], "(-1/-2)_above_the_valence_band_eV": [0.992, 1.03, 1.019]}}, "run_times": ["HSE06 relaxation and search for lower states of the perfect supercell, in the DFT code (256 atoms): 30 s on one H200.", "HSE06 relaxation and search for lower states, in the DFT code, 5 runs (256 atoms): 56 to 96 s each on one H200.", "HSE06 relaxations and searches for lower states under strain of the perfect supercell, in the DFT code, 3 runs (256 atoms): 59 to 105 s each on one H100.", "HSE06 relaxations and searches for lower states under strain of the perfect supercell, in the DFT code, 6 runs (256 atoms): 56 to 110 s each on one H200.", "HSE06 relaxations and searches for lower states under strain, in the DFT code, 4 runs (256 atoms): 350 to 517 s each on one H200.", "r²SCAN relaxation and search for lower states of the perfect supercell, in the DFT code (256 atoms): 229 s on 16 vCPUs (AMD EPYC).", "r²SCAN relaxation, in the DFT code, 2 runs (256 atoms): 282 to 425 s each on 8 vCPUs (AMD EPYC).", "r²SCAN relaxation, in the DFT code, 5 runs (256 atoms): 508 to 1,030 s each on 16 vCPUs (AMD EPYC, Intel Xeon).", "HSE06 relaxation, in the DFT code, 4 runs (256 atoms): 19 to 37 s each on one H200.", "DD-r²SCAN relaxation and search for lower states of the perfect supercell, in the DFT code (256 atoms): 62 s on one H200.", "DD-r²SCAN relaxation and search for lower states, in the DFT code, 4 runs (256 atoms): 85 to 129 s each on one H200.", "r²SCAN relaxation and search for lower states, in the DFT code, 4 runs (256 atoms): 834 to 1,306 s each on 16 vCPUs (AMD EPYC, Intel Xeon)."]}